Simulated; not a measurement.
{"material": "Pm-3m HoHg(100) on P4/ncc Sr₃SiO₅(101)", "family": "metals on semiconductors and insulators", "design": {"substrate": "Sr3SiO5", "film": "HoHg", "fit": 1}, "method": "One abrupt interface between two stoichiometric slabs in vacuum, at 0 K, with the film strained to the substrate. Indices are on the axes of each space group's standard setting. Each crystal was relaxed beforehand in r²SCAN+rVV10 in VASP. The learned potential PET-MAD ranked its faces and endings, and with D3 chose the arrangement, and but for magnetic metals and some other magnets set the film's thinning and inner displacements and each slab's far face, which DFT holds as they are. r²SCAN+rVV10 in our DFT code (PAW, 480 eV, dipole correction) relaxed up to 6 Å on each side of the interface, and the same atoms of each slab alone, for up to three pairs of endings. The values are those of the pair with the highest work of separation less the cost of its two cuts, which is the potential's less what the bare slabs gain in DFT. Band edges are those of the unstrained bulk crystals in HSE06, plus any spin–orbit shift from r²SCAN in VASP, lined up by the atoms' potentials in each slab's middle, and followed to the interface along any field there.", "check_against_measurements": {"summary": "The barriers were compared with published measurements on 249 pairs, whatever face was measured and with a pair's two barriers related by its measured gap, and were 0.45 eV off for electrons and 0.53 for holes (root mean square), with the largest misses on wide gaps. Their differences between two substrates under one metal beat predicting none, though for electrons only narrowly without the gaps of over 5 eV, but those between two metals on one substrate didn't: they were 0.44 eV off against 0.38, though 70% of those measured at 0.2 eV or more had the right sign. The works were compared with those of 62 pairs, mostly from liquid drops on ceramics or glass and then raised by 28% (the median by which the solid metals' calculated surface energies exceed their liquids' measured surface tensions), and were 0.76 J/m² too high on average, most of all on nitrides, SiC and diamond, and their differences were worse than predicting none (1.04 against 0.54 J/m²). The dipole is unchecked. Where two metals' barriers were calculated to differ by 0.65 eV or more, the measured difference was typically a third of that, so a ranking of metals is the calculation's, and may not hold in real contacts. The 25 electron barriers that were calculated at 0.6 eV or less, with 1.5 eV or more for holes, were 0.5 eV too low on average. About a fifth of the library was added after this comparison: most of its magnets, ordered alloys and semimetals, every crystal of over 24 atoms, and those with Pr, Nd or a noble gas. Eleven electron barriers with those metals, seven of them Cr's, were then 0.77 eV off, or 0.43 without Cr on BN, which was 2.2 eV too low. Three more were stopped unfinished.", "properties": {"electron barrier": {"bar": "missed, with an error in a change of substrate of 0.63 eV, against a bar of 0.40 and 1.31 for predicting no change", "least_change_taken_as_resolved": "0.65 eV"}, "hole barrier": {"bar": "missed, with an error in a change of substrate of 0.80 eV, against a bar of 0.40 and 1.71 for predicting no change", "least_change_taken_as_resolved": "0.8 eV"}}, "failed": {"a barrier's change between two metals on one substrate": "an error of 0.44 eV, against a bar of 0.40 and 0.38 for predicting no change", "work of separation": "an error in a change of 1.04 J/m², against a bar of 0.45 and 0.54 for predicting no change"}}, "known_limit": "Against measurements of liquid metals on crystals with a gap, this method's works of separation did worse than predicting no change. They are those of ideal, clean faces, and can be many times the measured ones, above all on diamond, SiC and nitrides. Where our DFT code holds a lanthanide's 4f shell in the core, it uses pslibrary's PAW files with an added f projector. That projector was set by agreement with VASP, so a repeat in VASP isn't wholly independent.", "warnings": ["The 4f electrons of Ho are held in the core, as for a trivalent atom, by pslibrary's PAW files with an added f projector that was set by agreement with VASP.", "Only those faces of Sr₃SiO₅ that have small cells were tried, so it may have one of lower energy.", "Nothing tests how far the two crystals would react in time, or whether this interface could be grown. Other faces, endings or oxygen contents can give very different values."], "caution": "Some of these results are doubtful; see the notes after them.", "substrate": {"formula": "Sr3SiO5", "space_group": "P4/ncc", "lattice_lengths_A": [6.902, 6.902, 10.787], "face": "(101)", "cells_in_the_ending": 1, "outer_planes_before_relaxing": "O₃, Sr₂O at 1.1 Å, Sr₂Si₂O₂ at 1.4 Å, Sr₂O at 1.8 Å (the cut goes through a plane of O₄, and leaves it partly filled, with O₃)", "on_the_relaxed_bare_face": "each element's outermost atom lies at a depth of 0.0 Å for O, 0.5 Å for Sr and 1.0 Å for Si", "hse06_gap_eV": 5.61, "r2scan_rvv10_gap_without_spin_orbit_coupling_eV": 4.64, "spin_orbit_coupling_included": true, "bare_ionisation_energy_eV": 5.8, "bare_electron_affinity_eV": 0.19}, "film": {"formula": "HoHg", "space_group": "Pm-3m", "lattice_lengths_A": [3.66, 3.66, 3.66], "face": "(100)", "cells_in_the_ending": 1, "outer_planes_before_relaxing": "Ho, Hg at 1.8 Å", "on_the_relaxed_bare_face": "each element's outermost atom lies at a depth of 0.0 Å for Ho and 1.5 Å for Hg", "note": "The lattice lengths are the unstrained crystal's, and the bare levels the strained film's.", "bare_work_function_eV": 3.34}, "fit": "13 cells of HoHg(100) on 2 of Sr₃SiO₅(101), with [02-3] along [10-1], in 176.8 Å² and 356 atoms; the film is strained by +4.6% and −2.9% in the plane and −0.6% along its normal", "values": {"electron_barrier_eV": 1.48, "hole_barrier_eV": 4.13, "work_of_separation_J_per_m2": 1.77, "shortest_distance_across_A": 2.06, "interface_dipole_eV": 1.66}, "standard_errors": {"work_of_separation_J_per_m2": 0.03, "electron_barrier_eV": 0.04, "hole_barrier_eV": 0.04, "interface_dipole_eV": 0.02, "shortest_distance_across_A": 0.01}, "definitions": {"electron_barrier_eV": "The substrate's conduction edge less the Fermi level.", "hole_barrier_eV": "The Fermi level less the substrate's valence edge.", "work_of_separation_J_per_m2": "The energy to part the interface into two relaxed slabs, with the film still strained.", "shortest_distance_across_A": "The shortest distance between an atom of the substrate and one of the film.", "interface_dipole_eV": "How far joining raises the film's levels against the substrate's, from where a common vacuum level puts them.", "standard_errors": "Rough allowances for tied endings, a field in a slab, charge in r²SCAN's bands or a semimetal's gap on the k-mesh. They aren't statistical, and leave out the method's own error."}, "search": ["the learned potential PET-MAD, with D3's dispersion, relaxed 64 placings of 4 pairs of endings, and has a work of separation of 1.73 J/m² for this one", "Sr₃SiO₅ ends, before relaxing and in one cell of its face, in O₃, Sr₂O at 1.1 Å, Sr₂Si₂O₂ at 1.4 Å, Sr₂O at 1.8 Å (the cut goes through a plane of O₄, and leaves it partly filled, with O₃)", "HoHg ends, before relaxing and in one cell of its face, in Ho, Hg at 1.8 Å", "the potential has no spin, and was given Y in place of Ho"], "other_endings": ["in the same DFT with Sr₃SiO₅ ending in O₂, O at 0.5 Å, Sr₂O at 1.2 Å, Sr₂Si₂O₂ at 1.6 Å (the cut goes through a plane of O₄, and leaves it partly filled, with O₂), which ranks 0.02 J/m² behind: electron barrier 1.40 eV, hole barrier 4.21 eV, dipole +1.70 eV and work of separation 1.82 J/m², with a bare ionisation energy of 5.84 eV for Sr₃SiO₅ and Ho–O nearest across (its joined cell's furthest atom, of O, moved 0.80 Å; less sure, for a field in a slab)", "in the same DFT with Sr₃SiO₅ ending in O₂, O at 0.5 Å, Sr₂O at 1.2 Å, Sr₂Si₂O₂ at 1.6 Å (the cut goes through a plane of O₄, and leaves it partly filled, with O₂) and HoHg ending in Hg, Ho at 1.8 Å, which ranks 0.88 J/m² behind: electron barrier 2.78 eV, hole barrier 2.83 eV, dipole +1.36 eV and work of separation 1.00 J/m², with a bare ionisation energy of 5.84 eV for Sr₃SiO₅, a bare work function of 4.37 eV for HoHg and Ho–O nearest across (its joined cell's furthest atom, of Ho, moved 1.21 Å; less sure, for a rearranged joined cell)", "another pair of endings ties with the first, in this ranking or in the potential's alone, so its values could have come first"], "bonding": "shortest distance across 2.06 Å (Ho–O, the film's atom first); contacts within 1.17 times their covalent radii and 0.7 Å of both atoms' shortest: Ho–O 5.7 per nm² at 2.06–2.41 Å, Ho–Si 0.6 per nm² at 2.93 Å, Ho–Sr 5.1 per nm² at 3.65–4.39 Å", "structure": {"cell_A": [[0.0, 12.807, 0.0], [-13.805, 0.0, 0.0], [0.0, 0.0, 48.0]], "symbols": "O O O Sr Sr O O Sr Si Si Sr O O Sr Sr O O O O O O Sr Sr O O Sr Si Si Sr O O Sr Sr O O O O O O Sr Sr O O Sr Si Si Sr O O Sr Sr O O O O O O Sr Sr O O Sr Si Si Sr O O Sr Sr O O O O O O Sr Sr O O Sr Si Si Sr O O Sr Sr O O O O O O Sr Sr O O Sr Si Si Sr O O Sr Sr O O O O O O Sr Sr O O Sr Si Si Sr O O Sr Sr O O O O O O Sr Sr O O Sr Si Si Sr O O Sr Sr O O O O O O Sr Sr O O Sr Si Si Sr O O Sr Sr O O O O O O Sr Sr O O Sr Si Si Sr O O Sr Sr O O O O O O Sr Sr O O Sr Si Si Sr O O Sr Sr O O O O O O Sr Sr O O Sr Si Si Sr O O Sr Sr O O O O O O Sr Sr O O Sr Si Si Sr O O Sr Sr O O O O O O Sr Sr O O Sr Si Si Sr O O Sr Sr O O O Hg Ho Hg Ho Hg Ho Hg Ho Hg Ho Hg Ho Hg Ho Hg Ho Hg Ho Hg Ho Hg Ho Hg Ho Hg Ho Hg Ho Hg Ho Hg Ho Hg Ho Hg Ho Hg Ho Hg Ho Hg Ho Hg Ho Hg Ho Hg Ho Hg Ho Hg Ho Hg Ho Hg Ho Hg Ho Hg Ho Hg Ho Hg Ho Hg Ho Hg Ho Hg Ho Hg Ho Hg Ho Hg Ho Hg Ho Hg Ho Hg Ho Hg Ho Hg Ho Hg Ho Hg Ho Hg Ho Hg Ho Hg Ho Hg Ho Hg Ho Hg Ho Hg Ho", "substrate_atoms": 252, "positions_from_the_learned_potential_A": [[-1.99, 7.38, 6.87], [-6.86, 10.2, 6.79], [-5.47, 1.94, 6.98], [-5.66, 4.51, 7.52], [-2.03, 10.96, 7.27], [-0.87, 0.42, 7.57], [-4.51, 6.67, 7.53], [-3.17, 1.69, 7.99], [-6.83, 1.72, 7.85], [-3.29, 7.8, 7.75], [-6.64, 8.15, 7.64], [-0.87, 3.08, 7.78], [-3.87, 9.32, 7.75], [-5.57, 11.63, 7.95], [-2.07, 5.22, 8.25], [-2.79, 7.47, 9.29], [-3.47, 12.4, 8.96], [-6.3, 1.48, 9.4], [-4.08, 3.83, 9.2], [-6.9, 5.54, 9.31], [-1.25, 10.28, 9.59], [-4.75, 6.47, 10.31], [-1.26, 12.79, 10.31], [-6.17, 8.53, 10.26], [-2.44, 2.22, 10.53], [-3.54, 9.83, 10.47], [-3.45, 3.5, 10.69], [-6.97, 9.91, 10.64], [-6.96, 3.43, 10.79], [-5.92, 11.16, 10.6], [-2.65, 4.86, 11.09], [-4.76, 0.49, 11.05], [-1.3, 7.0, 11.09], [-4.53, 3.06, 11.83], [-3.45, 7.87, 11.99], [-0.72, 9.65, 12.13], [-2.73, 12.03, 12.15], [-6.9, 1.0, 12.29], [-5.83, 5.81, 12.45], [-5.62, 8.33, 13.22], [-2.17, 1.92, 13.22], [-0.72, 3.95, 13.22], [-4.53, 10.54, 13.52], [-3.45, 5.43, 13.55], [-6.9, 5.37, 13.59], [-3.45, 11.77, 13.59], [-6.9, 11.71, 13.63], [-1.08, 6.59, 13.67], [-4.18, 0.38, 13.96], [-5.62, 2.4, 13.97], [-2.17, 8.81, 13.97], [-2.38, 11.32, 14.74], [-3.45, 3.33, 14.9], [-6.18, 5.11, 15.04], [-4.18, 7.48, 15.06], [-6.9, 9.26, 15.2], [-1.08, 1.27, 15.35], [-4.73, 10.19, 16.13], [-1.28, 3.78, 16.13], [-6.18, 12.21, 16.13], [-2.38, 6.0, 16.43], [-3.45, 0.89, 16.46], [-3.45, 7.23, 16.5], [-6.9, 0.82, 16.5], [-6.9, 7.16, 16.54], [-5.83, 2.05, 16.58], [-2.73, 8.64, 16.87], [-4.73, 4.26, 16.88], [-1.28, 10.67, 16.88], [-4.53, 6.78, 17.65], [-3.45, 11.6, 17.8], [-0.72, 0.56, 17.94], [-2.73, 2.94, 17.97], [-6.9, 4.72, 18.11], [-5.83, 9.53, 18.26], [-5.62, 12.05, 19.03], [-2.17, 5.64, 19.03], [-0.72, 7.67, 19.04], [-4.53, 1.45, 19.33], [-3.45, 9.15, 19.37], [-6.9, 9.09, 19.41], [-3.45, 2.68, 19.41], [-6.9, 2.62, 19.45], [-1.08, 10.31, 19.48], [-4.18, 4.1, 19.78], [-5.62, 6.12, 19.78], [-2.17, 12.53, 19.78], [-2.38, 2.24, 20.55], [-3.45, 7.05, 20.71], [-6.18, 8.83, 20.85], [-4.18, 11.2, 20.87], [-6.88, 0.24, 20.99], [-1.2, 4.97, 21.34], [-4.71, 1.13, 21.9], [-1.31, 7.52, 22.0], [-6.06, 3.24, 22.03], [-2.36, 9.76, 22.3], [-3.57, 4.6, 22.29], [-3.45, 10.98, 22.33], [-6.93, 4.58, 22.37], [-6.87, 10.95, 22.27], [-5.96, 5.9, 22.46], [-2.73, 12.4, 22.68], [-4.72, 8.1, 22.63], [-1.26, 1.55, 22.67], [-4.55, 10.58, 23.46], [-3.42, 2.4, 23.78], [-0.61, 4.35, 23.91], [-2.87, 7.19, 24.0], [-6.85, 8.53, 23.99], [-5.95, 0.59, 23.91], [-5.59, 2.98, 24.87], [-1.97, 9.36, 24.96], [-0.49, 11.29, 24.67], [-4.27, 5.09, 24.79], [-3.56, 0.07, 25.19], [-6.95, 0.02, 25.07], [-3.5, 6.43, 25.31], [-6.8, 6.39, 25.03], [-1.1, 0.96, 25.66], [-4.54, 7.45, 26.08], [-5.61, 9.97, 25.64], [-2.21, 3.5, 25.57], [-2.22, 5.98, 26.24], [-3.39, 10.74, 26.34], [-5.94, 12.49, 26.31], [-8.89, 7.38, 6.87], [-13.77, 10.2, 6.79], [-12.37, 1.94, 6.98], [-12.56, 4.51, 7.52], [-8.93, 10.96, 7.27], [-7.77, 0.42, 7.57], [-11.41, 6.67, 7.53], [-10.07, 1.69, 7.99], [-13.73, 1.72, 7.85], [-10.2, 7.8, 7.75], [-13.54, 8.15, 7.64], [-7.77, 3.08, 7.78], [-10.77, 9.32, 7.75], [-12.47, 11.63, 7.95], [-8.97, 5.22, 8.25], [-9.69, 7.47, 9.29], [-10.37, 12.4, 8.96], [-13.21, 1.48, 9.4], [-10.99, 3.83, 9.2], [-13.8, 5.54, 9.31], [-8.15, 10.28, 9.59], [-11.66, 6.47, 10.31], [-8.16, 12.79, 10.31], [-13.07, 8.53, 10.26], [-9.34, 2.22, 10.53], [-10.44, 9.83, 10.47], [-10.35, 3.5, 10.69], [-0.07, 9.91, 10.64], [-0.05, 3.43, 10.79], [-12.82, 11.16, 10.6], [-9.55, 4.86, 11.09], [-11.67, 0.49, 11.05], [-8.2, 7.0, 11.09], [-11.43, 3.06, 11.83], [-10.35, 7.87, 11.99], [-7.63, 9.65, 12.13], [-9.63, 12.03, 12.15], [0.0, 1.0, 12.29], [-12.73, 5.81, 12.45], [-12.53, 8.33, 13.22], [-9.07, 1.92, 13.22], [-7.63, 3.95, 13.22], [-11.43, 10.54, 13.52], [-10.35, 5.43, 13.55], [0.0, 5.37, 13.59], [-10.35, 11.77, 13.59], [0.0, 11.71, 13.63], [-7.98, 6.59, 13.67], [-11.08, 0.38, 13.96], [-12.53, 2.4, 13.97], [-9.07, 8.81, 13.97], [-9.28, 11.32, 14.74], [-10.35, 3.33, 14.9], [-13.08, 5.11, 15.04], [-11.08, 7.48, 15.06], [0.0, 9.26, 15.2], [-7.98, 1.27, 15.35], [-11.63, 10.19, 16.13], [-8.18, 3.78, 16.13], [-13.08, 12.21, 16.13], [-9.28, 6.0, 16.43], [-10.35, 0.89, 16.46], [-10.35, 7.23, 16.5], [0.0, 0.82, 16.5], [0.0, 7.16, 16.54], [-12.73, 2.05, 16.58], [-9.63, 8.64, 16.87], [-11.63, 4.26, 16.88], [-8.18, 10.67, 16.88], [-11.43, 6.78, 17.65], [-10.35, 11.6, 17.8], [-7.63, 0.56, 17.94], [-9.63, 2.94, 17.97], [0.0, 4.72, 18.11], [-12.73, 9.53, 18.26], [-12.53, 12.05, 19.03], [-9.07, 5.64, 19.03], [-7.63, 7.67, 19.04], [-11.43, 1.45, 19.33], [-10.35, 9.15, 19.37], [0.0, 9.09, 19.41], [-10.35, 2.68, 19.41], [0.0, 2.62, 19.45], [-7.98, 10.31, 19.48], [-11.08, 4.1, 19.78], [-12.53, 6.12, 19.78], [-9.07, 12.53, 19.78], [-9.28, 2.24, 20.55], [-10.35, 7.05, 20.71], [-13.08, 8.83, 20.85], [-11.08, 11.2, 20.87], [-13.8, 0.19, 21.04], [-8.04, 4.94, 21.24], [-11.63, 1.11, 21.9], [-8.16, 7.54, 21.85], [-13.07, 3.18, 22.03], [-9.26, 9.73, 22.22], [-10.4, 4.58, 22.24], [-10.3, 10.98, 22.29], [-0.02, 4.59, 22.38], [-13.78, 10.9, 22.26], [-12.78, 5.84, 22.36], [-9.58, 12.41, 22.59], [-11.6, 8.0, 22.61], [-8.14, 1.61, 22.65], [-11.29, 10.59, 23.55], [-10.37, 2.38, 23.7], [-7.61, 4.26, 23.83], [-9.47, 6.95, 23.82], [-13.67, 8.38, 24.03], [-12.87, 0.63, 24.02], [-12.43, 2.96, 24.77], [-8.98, 9.36, 24.77], [-7.67, 11.43, 24.65], [-11.11, 5.08, 24.69], [-10.24, 12.77, 25.07], [-13.73, 12.7, 25.19], [-10.2, 6.34, 25.13], [-13.52, 6.36, 25.31], [-8.04, 1.21, 25.28], [-11.11, 7.54, 25.78], [-12.4, 9.76, 25.61], [-9.19, 3.41, 25.58], [-9.13, 5.92, 26.3], [-10.16, 10.79, 26.74], [-12.74, 12.43, 26.48], [-13.14, 6.36, 41.21], [-10.48, 6.86, 39.54], [-13.13, 6.37, 37.66], [-10.48, 6.86, 35.8], [-13.13, 6.37, 33.98], [-10.45, 6.88, 32.14], [-12.95, 6.34, 30.32], [-10.51, 6.94, 28.02], [-0.4, 11.29, 41.21], [-11.54, 11.78, 39.54], [-0.38, 11.3, 37.66], [-11.54, 11.79, 35.8], [-0.39, 11.3, 33.98], [-11.51, 11.76, 32.05], [-0.44, 11.51, 30.11], [-11.6, 11.76, 28.26], [-2.52, 8.33, 41.21], [-13.66, 8.83, 39.54], [-2.51, 8.34, 37.66], [-13.66, 8.83, 35.8], [-2.51, 8.34, 33.98], [-13.7, 8.87, 32.19], [-2.8, 8.2, 30.13], [-0.01, 8.8, 28.98], [-1.46, 3.41, 41.21], [-12.6, 3.9, 39.54], [-1.45, 3.42, 37.66], [-12.6, 3.91, 35.8], [-1.45, 3.41, 33.98], [-12.6, 3.84, 32.15], [-1.47, 3.26, 30.06], [-12.63, 3.91, 28.64], [-3.58, 0.45, 41.21], [-0.92, 0.95, 39.54], [-3.57, 0.46, 37.66], [-0.92, 0.95, 35.8], [-3.58, 0.46, 33.98], [-0.97, 0.95, 32.17], [-3.33, 0.45, 30.04], [-0.77, 0.97, 27.99], [-5.71, 10.3, 41.21], [-3.05, 10.8, 39.54], [-5.69, 10.31, 37.66], [-3.04, 10.8, 35.8], [-5.7, 10.31, 33.98], [-3.04, 10.76, 32.06], [-5.81, 10.18, 29.82], [-3.04, 10.71, 28.37], [-7.83, 7.35, 41.21], [-5.17, 7.84, 39.54], [-7.82, 7.36, 37.66], [-5.17, 7.85, 35.8], [-7.82, 7.35, 33.98], [-5.26, 7.9, 32.12], [-7.99, 7.5, 29.94], [-5.24, 7.57, 28.28], [-4.64, 5.38, 41.21], [-1.98, 5.87, 39.54], [-4.63, 5.39, 37.66], [-1.98, 5.88, 35.8], [-4.64, 5.38, 33.98], [-1.93, 5.85, 32.09], [-4.54, 5.48, 30.32], [-1.85, 5.88, 28.41], [-6.77, 2.42, 41.21], [-4.11, 2.92, 39.54], [-6.75, 2.43, 37.66], [-4.11, 2.92, 35.8], [-6.76, 2.43, 33.98], [-4.12, 2.89, 32.15], [-6.84, 2.4, 30.29], [-4.22, 2.98, 28.75], [-8.89, 12.27, 41.21], [-6.23, 12.77, 39.54], [-8.88, 12.28, 37.66], [-6.23, 12.77, 35.8], [-8.89, 12.28, 33.98], [-6.14, 12.7, 32.1], [-8.71, 12.26, 30.33], [-6.08, 0.06, 28.43], [-11.01, 9.32, 41.21], [-8.35, 9.81, 39.54], [-11.0, 9.33, 37.66], [-8.35, 9.82, 35.8], [-11.01, 9.32, 33.98], [-8.33, 9.79, 32.13], [-10.99, 9.25, 30.14], [-8.69, 10.1, 28.28], [-9.95, 4.39, 41.21], [-7.29, 4.89, 39.54], [-9.94, 4.4, 37.66], [-7.29, 4.89, 35.8], [-9.95, 4.4, 33.98], [-7.27, 4.94, 32.08], [-10.04, 4.62, 30.09], [-7.45, 4.86, 28.56], [-12.08, 1.44, 41.21], [-9.42, 1.93, 39.54], [-12.06, 1.45, 37.66], [-9.42, 1.94, 35.8], [-12.07, 1.44, 33.98], [-9.45, 1.98, 32.2], [-12.31, 1.33, 30.17], [-9.58, 1.87, 28.92]], "relaxed_positions_A": [[-1.99, 7.38, 6.87], [-6.86, 10.2, 6.79], [-5.47, 1.94, 6.98], [-5.66, 4.51, 7.52], [-2.03, 10.96, 7.27], [-0.87, 0.42, 7.57], [-4.51, 6.67, 7.53], [-3.17, 1.69, 7.99], [-6.83, 1.72, 7.85], [-3.29, 7.8, 7.75], [-6.64, 8.15, 7.64], [-0.87, 3.08, 7.78], [-3.87, 9.32, 7.75], [-5.57, 11.63, 7.95], [-2.07, 5.22, 8.25], [-2.79, 7.47, 9.29], [-3.47, 12.4, 8.96], [-6.3, 1.48, 9.4], [-4.08, 3.83, 9.2], [-6.9, 5.54, 9.31], [-1.25, 10.28, 9.59], [-4.75, 6.47, 10.31], [-1.26, 12.79, 10.31], [-6.17, 8.53, 10.26], [-2.44, 2.22, 10.53], [-3.54, 9.83, 10.47], [-3.45, 3.5, 10.69], [-6.97, 9.91, 10.64], [-6.96, 3.43, 10.79], [-5.92, 11.16, 10.6], [-2.65, 4.86, 11.09], [-4.76, 0.49, 11.05], [-1.3, 7.0, 11.09], [-4.53, 3.06, 11.83], [-3.45, 7.87, 11.99], [-0.72, 9.65, 12.13], [-2.73, 12.03, 12.15], [-6.9, 1.0, 12.29], [-5.83, 5.81, 12.45], [-5.62, 8.33, 13.22], [-2.17, 1.92, 13.22], [-0.72, 3.95, 13.22], [-4.53, 10.54, 13.52], [-3.45, 5.43, 13.55], [-6.9, 5.37, 13.59], [-3.45, 11.77, 13.59], [-6.9, 11.71, 13.63], [-1.08, 6.59, 13.67], [-4.18, 0.38, 13.96], [-5.62, 2.4, 13.97], [-2.17, 8.81, 13.97], [-2.38, 11.32, 14.74], [-3.45, 3.33, 14.9], [-6.18, 5.11, 15.04], [-4.18, 7.48, 15.06], [-6.9, 9.26, 15.2], [-1.08, 1.27, 15.35], [-4.73, 10.19, 16.13], [-1.28, 3.78, 16.13], [-6.18, 12.21, 16.13], [-2.38, 6.0, 16.43], [-3.45, 0.89, 16.46], [-3.45, 7.23, 16.5], [-6.9, 0.82, 16.5], [-6.9, 7.16, 16.54], [-5.83, 2.05, 16.58], [-2.73, 8.64, 16.87], [-4.73, 4.26, 16.88], [-1.28, 10.67, 16.88], [-4.53, 6.78, 17.65], [-3.45, 11.6, 17.8], [-0.72, 0.56, 17.94], [-2.73, 2.94, 17.97], [-6.9, 4.72, 18.11], [-5.83, 9.53, 18.26], [-5.62, 12.05, 19.03], [-2.17, 5.64, 19.03], [-0.72, 7.67, 19.04], [-4.53, 1.45, 19.33], [-3.45, 9.15, 19.37], [-6.9, 9.09, 19.41], [-3.45, 2.68, 19.41], [-6.9, 2.62, 19.45], [-1.08, 10.31, 19.48], [-4.18, 4.1, 19.78], [-5.62, 6.12, 19.78], [-2.17, 12.53, 19.78], [-2.38, 2.24, 20.55], [-3.45, 7.05, 20.71], [-6.18, 8.83, 20.85], [-4.18, 11.2, 20.87], [-6.88, 0.24, 20.94], [-1.2, 4.98, 21.29], [-4.7, 1.12, 21.91], [-1.31, 7.51, 22.03], [-6.08, 3.22, 21.97], [-2.37, 9.73, 22.25], [-3.57, 4.6, 22.32], [-3.43, 10.96, 22.32], [-6.91, 4.58, 22.35], [-6.87, 10.96, 22.3], [-5.93, 5.88, 22.39], [-2.69, 12.38, 22.65], [-4.73, 8.08, 22.66], [-1.25, 1.56, 22.67], [-4.54, 10.57, 23.47], [-3.41, 2.39, 23.72], [-0.62, 4.28, 23.85], [-2.88, 7.13, 24.0], [-6.87, 8.51, 23.95], [-5.94, 0.52, 23.86], [-5.57, 2.94, 24.92], [-1.99, 9.31, 25.05], [-0.57, 11.28, 24.7], [-4.32, 5.06, 24.78], [-3.51, -0.01, 25.18], [-6.93, 0.01, 25.07], [-3.53, 6.38, 25.31], [-6.84, 6.38, 25.16], [-1.06, 0.88, 25.84], [-4.56, 7.43, 26.08], [-5.63, 9.96, 25.66], [-2.22, 3.48, 25.58], [-2.26, 5.91, 26.25], [-3.41, 10.71, 26.39], [-5.93, 12.5, 26.31], [-8.89, 7.38, 6.87], [-13.77, 10.2, 6.79], [-12.37, 1.94, 6.98], [-12.56, 4.51, 7.52], [-8.93, 10.96, 7.27], [-7.77, 0.42, 7.57], [-11.41, 6.67, 7.53], [-10.07, 1.69, 7.99], [-13.73, 1.72, 7.85], [-10.2, 7.8, 7.75], [-13.54, 8.15, 7.64], [-7.77, 3.08, 7.78], [-10.77, 9.32, 7.75], [-12.47, 11.63, 7.95], [-8.97, 5.22, 8.25], [-9.69, 7.47, 9.29], [-10.37, 12.4, 8.96], [-13.21, 1.48, 9.4], [-10.99, 3.83, 9.2], [-13.8, 5.54, 9.31], [-8.15, 10.28, 9.59], [-11.66, 6.47, 10.31], [-8.16, 12.79, 10.31], [-13.07, 8.53, 10.26], [-9.34, 2.22, 10.53], [-10.44, 9.83, 10.47], [-10.35, 3.5, 10.69], [-0.07, 9.91, 10.64], [-0.05, 3.43, 10.79], [-12.82, 11.16, 10.6], [-9.55, 4.86, 11.09], [-11.67, 0.49, 11.05], [-8.2, 7.0, 11.09], [-11.43, 3.06, 11.83], [-10.35, 7.87, 11.99], [-7.63, 9.65, 12.13], [-9.63, 12.03, 12.15], [0.0, 1.0, 12.29], [-12.73, 5.81, 12.45], [-12.53, 8.33, 13.22], [-9.07, 1.92, 13.22], [-7.63, 3.95, 13.22], [-11.43, 10.54, 13.52], [-10.35, 5.43, 13.55], [0.0, 5.37, 13.59], [-10.35, 11.77, 13.59], [0.0, 11.71, 13.63], [-7.98, 6.59, 13.67], [-11.08, 0.38, 13.96], [-12.53, 2.4, 13.97], [-9.07, 8.81, 13.97], [-9.28, 11.32, 14.74], [-10.35, 3.33, 14.9], [-13.08, 5.11, 15.04], [-11.08, 7.48, 15.06], [0.0, 9.26, 15.2], [-7.98, 1.27, 15.35], [-11.63, 10.19, 16.13], [-8.18, 3.78, 16.13], [-13.08, 12.21, 16.13], [-9.28, 6.0, 16.43], [-10.35, 0.89, 16.46], [-10.35, 7.23, 16.5], [0.0, 0.82, 16.5], [0.0, 7.16, 16.54], [-12.73, 2.05, 16.58], [-9.63, 8.64, 16.87], [-11.63, 4.26, 16.88], [-8.18, 10.67, 16.88], [-11.43, 6.78, 17.65], [-10.35, 11.6, 17.8], [-7.63, 0.56, 17.94], [-9.63, 2.94, 17.97], [0.0, 4.72, 18.11], [-12.73, 9.53, 18.26], [-12.53, 12.05, 19.03], [-9.07, 5.64, 19.03], [-7.63, 7.67, 19.04], [-11.43, 1.45, 19.33], [-10.35, 9.15, 19.37], [0.0, 9.09, 19.41], [-10.35, 2.68, 19.41], [0.0, 2.62, 19.45], [-7.98, 10.31, 19.48], [-11.08, 4.1, 19.78], [-12.53, 6.12, 19.78], [-9.07, 12.53, 19.78], [-9.28, 2.24, 20.55], [-10.35, 7.05, 20.71], [-13.08, 8.83, 20.85], [-11.08, 11.2, 20.87], [-13.8, 0.19, 20.98], [-8.03, 4.95, 21.21], [-11.65, 1.09, 21.93], [-8.15, 7.53, 21.9], [-13.07, 3.17, 21.92], [-9.25, 9.73, 22.2], [-10.4, 4.58, 22.27], [-10.3, 10.97, 22.29], [-0.02, 4.56, 22.34], [-13.81, 10.89, 22.33], [-12.79, 5.83, 22.33], [-9.57, 12.4, 22.57], [-11.61, 8.01, 22.62], [-8.14, 1.62, 22.66], [-11.3, 10.58, 23.54], [-10.37, 2.39, 23.67], [-7.6, 4.28, 23.81], [-9.56, 6.95, 23.78], [-13.68, 8.4, 23.96], [-13.01, 0.65, 23.98], [-12.41, 2.93, 24.87], [-8.99, 9.35, 24.8], [-7.67, 11.42, 24.68], [-11.19, 5.07, 24.68], [-10.19, 12.74, 25.11], [-13.72, 12.66, 25.22], [-10.27, 6.33, 25.1], [-13.55, 6.34, 25.26], [-7.99, 1.23, 25.23], [-11.14, 7.53, 25.81], [-12.42, 9.74, 25.67], [-9.15, 3.42, 25.63], [-9.17, 5.9, 26.23], [-10.11, 10.77, 26.76], [-12.55, 12.29, 26.3], [-13.09, 6.36, 41.04], [-10.43, 6.85, 39.37], [-13.08, 6.37, 37.5], [-10.43, 6.86, 35.63], [-13.08, 6.36, 33.81], [-10.38, 6.91, 31.99], [-12.8, 6.36, 30.17], [-10.35, 6.86, 27.99], [-0.35, 11.28, 41.04], [-11.49, 11.78, 39.37], [-0.33, 11.29, 37.5], [-11.49, 11.78, 35.63], [-0.34, 11.29, 33.81], [-11.47, 11.77, 31.9], [-0.41, 11.52, 29.99], [-11.56, 11.83, 28.19], [-2.47, 8.33, 41.04], [-13.61, 8.82, 39.37], [-2.46, 8.34, 37.5], [-13.61, 8.83, 35.63], [-2.46, 8.33, 33.81], [-13.6, 8.86, 32.1], [-2.76, 8.17, 30.08], [-0.03, 8.81, 28.94], [-1.41, 3.4, 41.04], [-12.55, 3.9, 39.37], [-1.4, 3.41, 37.5], [-12.55, 3.9, 35.63], [-1.4, 3.41, 33.81], [-12.55, 3.85, 32.03], [-1.5, 3.34, 30.1], [-12.57, 3.86, 28.61], [-3.53, 0.45, 41.04], [-0.87, 0.94, 39.37], [-3.52, 0.46, 37.5], [-0.87, 0.95, 35.63], [-3.53, 0.45, 33.81], [-0.96, 0.95, 32.05], [-3.37, 0.42, 30.05], [-0.97, 1.08, 28.1], [-5.66, 10.3, 41.04], [-3.0, 10.79, 39.37], [-5.64, 10.31, 37.5], [-3.0, 10.8, 35.63], [-5.65, 10.3, 33.81], [-2.97, 10.72, 31.97], [-5.88, 10.2, 29.76], [-3.06, 10.69, 28.42], [-7.78, 7.34, 41.04], [-5.12, 7.84, 39.37], [-7.77, 7.35, 37.5], [-5.12, 7.84, 35.63], [-7.77, 7.35, 33.81], [-5.26, 7.92, 31.98], [-7.94, 7.48, 29.9], [-5.15, 7.57, 28.29], [-4.59, 5.37, 41.04], [-1.93, 5.87, 39.37], [-4.58, 5.38, 37.5], [-1.93, 5.87, 35.63], [-4.59, 5.38, 33.81], [-1.84, 5.89, 31.97], [-4.43, 5.48, 30.26], [-1.72, 5.89, 28.35], [-6.72, 2.42, 41.04], [-4.06, 2.91, 39.37], [-6.7, 2.43, 37.5], [-4.06, 2.92, 35.63], [-6.71, 2.42, 33.81], [-4.08, 2.91, 32.07], [-6.84, 2.32, 30.35], [-4.23, 2.97, 28.74], [-8.84, 12.27, 41.04], [-6.18, 12.76, 39.37], [-8.83, 12.28, 37.5], [-6.18, 12.77, 35.63], [-8.84, 12.27, 33.81], [-6.04, 12.66, 31.99], [-8.61, 12.32, 30.23], [-6.1, 0.09, 28.41], [-10.96, 9.31, 41.04], [-8.3, 9.81, 39.37], [-10.95, 9.32, 37.5], [-8.3, 9.81, 35.63], [-10.96, 9.32, 33.81], [-8.3, 9.81, 32.0], [-11.04, 9.19, 29.98], [-8.73, 10.09, 28.28], [-9.9, 4.39, 41.04], [-7.24, 4.88, 39.37], [-9.89, 4.4, 37.5], [-7.24, 4.89, 35.63], [-9.9, 4.39, 33.81], [-7.25, 4.95, 32.03], [-10.0, 4.6, 30.04], [-7.24, 4.75, 28.75], [-12.03, 1.43, 41.04], [-9.37, 1.93, 39.37], [-12.01, 1.44, 37.5], [-9.37, 1.93, 35.63], [-12.02, 1.44, 33.81], [-9.4, 1.96, 32.11], [-12.39, 1.3, 30.12], [-9.68, 1.87, 28.88]], "largest_force_eV_per_A": 0.04}, "notes_on_the_results": {"warnings": ["Sr₃SiO₅'s bare levels, and so the dipole, are those of its partly filled plane, and may be far from a real surface's. So may the line-up, where the crystals hardly bond.", "Alone, the slab of Sr₃SiO₅ has rearranged, moving an atom of O by 1.3 Å. Its bare levels are that slab's, and the work is measured against it."]}, "run_times": ["structure search with the learned potential PET-MAD and D3 (356 atoms): 1,688 s on 16 vCPUs (AMD EPYC).", "r²SCAN+rVV10 potentials and edges of a bulk crystal in our DFT code (36 atoms): 10 s on 16 vCPUs (AMD EPYC).", "HSE06 band edges of a bulk crystal in our DFT code (36 atoms): 8 s on 60 vCPUs (AMD EPYC).", "r²SCAN+rVV10 relaxation of a slab in our DFT code, 3 runs (356 atoms): 1,512 to 2,364 s each on 60 vCPUs (AMD EPYC, Intel Xeon).", "r²SCAN+rVV10 single point of a slab in our DFT code, 3 runs (356 atoms): 1,112 to 1,575 s each on 60 vCPUs (AMD EPYC, Intel Xeon).", "r²SCAN+rVV10 relaxation of a slab in our DFT code, 2 runs (252 atoms): 759 to 839 s each on 16 vCPUs (Intel Xeon).", "r²SCAN+rVV10 single point of a slab in our DFT code, 4 runs (104 to 252 atoms): 121 to 803 s each on 16 vCPUs (Intel Xeon).", "r²SCAN+rVV10 relaxation of a slab in our DFT code, 2 runs (104 atoms): 758 to 2,769 s each on 16 vCPUs (Intel Xeon)."]}